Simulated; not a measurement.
{"series": "Paramagnetic pairs with Zr on a site of In in bixbyite In₂O₃, at the charge +1", "what_changes": "its partner (a small v is a vacancy)", "about": "These values are gathered from the members' own records, and the series may have further members that aren't given here. A pair of members is compared in the methods that have both. The methods disagree on it if two put it in opposite orders, each by more than any stated margin, and it's otherwise too close to tell if one is within that margin. Signs are counted likewise. A percentage is null where the mean size is within the margin. Agreement between methods doesn't show that they're right.", "quantities": [{"quantity": "the principal hyperfine coupling of ¹¹⁵In, for the shell and along the axis where it's largest in HSE06, in MHz", "methods_and_checks": ["These are calculated by DFT in VASP, in HSE06, a dielectric-dependent PBE0, r²SCAN and PBEsol, all at HSE06's static structure, with no spin–orbit coupling. Even in the hybrids, a small isotropic part can be off by tens of per cent or more for that reason, as each record's tests on radicals show. Each cell has one k-point. For the same spin density a coupling goes as 1/S. Against measured couplings, HSE06's median error in size was 7% for nuclei other than transition-metal guests' own, which passed our check, and 39% for those, which missed it: d³ and d⁵ ions were too small, and the d⁷ and d⁸ ions of Co, Ni and Cu too large."], "members": [{"member": "F_i, S = 1/2", "note": "on site 2 of In's 2 kinds (6 O at a mean 2.19 Å in the crystal); a small coupling of Zr is rough; perhaps not the lowest state", "HSE06": -100.0, "DD-PBE0": -98.6, "r²SCAN": -103.0, "PBEsol": -99.6}, {"member": "Mg_In, S = 1/2", "note": "on site 1 of In's 2 kinds (6 O at a mean 2.18 Å in the crystal) and site 2 of In's 2 kinds (6 O at a mean 2.19 Å in the crystal); a small coupling of Zr is rough", "HSE06": -219.0, "DD-PBE0": -214.0, "r²SCAN": -203.0, "PBEsol": -124.0}, {"member": "Zn_In, S = 1/2", "note": "on site 2 of In's 2 kinds (6 O at a mean 2.19 Å in the crystal) and site 2 of In's 2 kinds (6 O at a mean 2.19 Å in the crystal); a small coupling of Zr is rough", "HSE06": -120.0, "DD-PBE0": -119.0, "r²SCAN": -120.0, "PBEsol": -110.0}], "agreement": {"margin": 1.0, "all methods": {"on_each_member's_sign": {"agree": 3, "disagree": 0}, "on_each_pair's_order": {"agree": 3, "disagree": 0}}, "DD-PBE0 against HSE06": {"on_each_member's_sign": {"agree": 3, "disagree": 0}, "on_each_pair's_order": {"agree": 3, "disagree": 0}, "mean_difference": 2.47, "mean_absolute_difference_as_percent_of_the_mean_size": 1.7, "mean_absolute_difference_in_changes_between_members_as_percent_of_their_mean_size": 3.4}, "r²SCAN against HSE06": {"on_each_member's_sign": {"agree": 3, "disagree": 0}, "on_each_pair's_order": {"agree": 3, "disagree": 0}, "mean_difference": 4.33, "mean_absolute_difference_as_percent_of_the_mean_size": 4.3, "mean_absolute_difference_in_changes_between_members_as_percent_of_their_mean_size": 16.0}, "PBEsol against HSE06": {"on_each_member's_sign": {"agree": 3, "disagree": 0}, "on_each_pair's_order": {"agree": 3, "disagree": 0}, "mean_difference": 35.1, "mean_absolute_difference_as_percent_of_the_mean_size": 24.0, "mean_absolute_difference_in_changes_between_members_as_percent_of_their_mean_size": 79.5}}}, {"quantity": "the principal hyperfine coupling of ¹⁷O, for the shell and along the axis where it's largest in HSE06, in MHz", "methods_and_checks": ["These are calculated by DFT in VASP, in HSE06, a dielectric-dependent PBE0, r²SCAN and PBEsol, all at HSE06's static structure, with no spin–orbit coupling. Even in the hybrids, a small isotropic part can be off by tens of per cent or more for that reason, as each record's tests on radicals show. Each cell has one k-point. For the same spin density a coupling goes as 1/S. Against measured couplings, HSE06's median error in size was 7% for nuclei other than transition-metal guests' own, which passed our check, and 39% for those, which missed it: d³ and d⁵ ions were too small, and the d⁷ and d⁸ ions of Co, Ni and Cu too large."], "members": [{"member": "F_i, S = 1/2", "note": "on site 2 of In's 2 kinds (6 O at a mean 2.19 Å in the crystal); a small coupling of Zr is rough; perhaps not the lowest state", "HSE06": -307.0, "DD-PBE0": -304.0, "r²SCAN": -332.0, "PBEsol": -220.0}, {"member": "Mg_In, S = 1/2", "note": "on site 1 of In's 2 kinds (6 O at a mean 2.18 Å in the crystal) and site 2 of In's 2 kinds (6 O at a mean 2.19 Å in the crystal); a small coupling of Zr is rough", "HSE06": -277.0, "DD-PBE0": -273.0, "r²SCAN": -281.0, "PBEsol": -174.0}, {"member": "Zn_In, S = 1/2", "note": "on site 2 of In's 2 kinds (6 O at a mean 2.19 Å in the crystal) and site 2 of In's 2 kinds (6 O at a mean 2.19 Å in the crystal); a small coupling of Zr is rough", "HSE06": -294.0, "DD-PBE0": -291.0, "r²SCAN": -306.0, "PBEsol": -192.0}], "agreement": {"margin": 1.0, "all methods": {"on_each_member's_sign": {"agree": 3, "disagree": 0}, "on_each_pair's_order": {"agree": 3, "disagree": 0}}, "DD-PBE0 against HSE06": {"on_each_member's_sign": {"agree": 3, "disagree": 0}, "on_each_pair's_order": {"agree": 3, "disagree": 0}, "mean_difference": 3.33, "mean_absolute_difference_as_percent_of_the_mean_size": 1.1, "mean_absolute_difference_in_changes_between_members_as_percent_of_their_mean_size": 3.3}, "r²SCAN against HSE06": {"on_each_member's_sign": {"agree": 3, "disagree": 0}, "on_each_pair's_order": {"agree": 3, "disagree": 0}, "mean_difference": -13.7, "mean_absolute_difference_as_percent_of_the_mean_size": 4.7, "mean_absolute_difference_in_changes_between_members_as_percent_of_their_mean_size": 70.0}, "PBEsol against HSE06": {"on_each_member's_sign": {"agree": 3, "disagree": 0}, "on_each_pair's_order": {"agree": 3, "disagree": 0}, "mean_difference": 97.3, "mean_absolute_difference_as_percent_of_the_mean_size": 33.3, "mean_absolute_difference_in_changes_between_members_as_percent_of_their_mean_size": 53.3}}}]}